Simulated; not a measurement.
{"material": "amorphous Ge₂₅Si₇Te₆₈", "family": "chalcogenide glasses", "design": {"Ge": 25, "As": 0, "Sb": 0, "Si": 7, "Ga": 0, "chalcogens": {"Te": 100}}, "nominal_atomic_percent": {"Ge": 25, "Si": 7, "Te": 68.0}, "method": "One small cell of this glass, which a learned potential quenched from the melt. r²SCAN-D3 in the DFT code relaxed the atoms without spin, in a cell whose volume the potential had set, and HSE06 was run on the result. A gap lies between a cell's highest filled and lowest empty levels at Γ. The gap without tail states leaves about four orbitals per hundred atoms out of each band. The formation energy is from the elements' crystals, with no correction. The quench is many orders of magnitude faster than any real melt's, and the glass has no hydrogen or pores, so a deposited film may be denser or lighter. This composition may crystallise or unmix when it is really melted. In tests r²SCAN-D3 lowered the potential's resting cells by 20 to 75 meV/atom, so the potential's structures are approximate.", "check_against_measurements": "None of these values has been checked against measurements.", "atoms_in_the_cell": {"Ge": 20, "Si": 6, "Te": 55}, "shows_crystalline_order": false, "formation_energy_ev_per_atom": 0.032, "r2scan_gap_ev": 0.682, "r2scan_gap_without_tail_states_ev": 1.094, "hse06_gap_ev": 0.999, "hse06_gap_without_tail_states_ev": 1.462, "relaxation": {"converged": true, "steps": 38, "energy_change_ev": -2.66, "largest_force_left_ev_per_angstrom": 0.056}, "structure_from_the_learned_potential": {"cubic_cell_side_angstrom": 14.145, "positions_angstrom": {"Ge": [[12.256, 11.344, 3.191], [11.606, 7.978, 9.958], [11.964, 11.929, 9.175], [0.625, 6.76, 7.919], [3.734, 13.955, 4.494], [2.321, 1.556, 7.557], [3.499, 1.337, 11.415], [11.656, 7.836, 1.589], [12.344, 4.207, 1.564], [1.411, 8.204, 0.161], [1.841, 5.664, 0.158], [4.532, 0.495, 0.39], [5.821, 4.534, 12.699], [1.071, 14.03, 9.065], [2.321, 12.139, 12.888], [9.231, 13.38, 4.292], [0.674, 9.365, 10.682], [11.582, 0.282, 9.238], [10.844, 2.557, 5.095], [8.943, 10.884, 1.659]], "Si": [[1.689, 10.811, 3.252], [11.515, 5.596, 7.487], [6.301, 6.624, 9.414], [10.2, 4.445, 0.457], [8.253, 11.654, 9.899], [4.081, 6.606, 6.522]], "Te": [[13.182, 6.214, 2.967], [2.303, 3.307, 5.489], [12.188, 1.987, 2.905], [7.701, 7.191, 7.363], [3.306, 4.821, 2.148], [9.95, 10.254, 8.635], [8.438, 1.55, 5.156], [11.493, 12.769, 5.422], [6.676, 4.269, 10.119], [12.377, 7.983, 7.232], [5.402, 1.011, 2.818], [3.542, 11.361, 4.857], [13.581, 4.242, 7.749], [10.191, 5.067, 5.427], [14.025, 6.879, 10.907], [5.429, 6.435, 1.432], [11.686, 1.098, 13.43], [7.407, 11.696, 5.131], [1.322, 0.64, 3.95], [7.983, 13.465, 8.133], [10.123, 5.76, 9.565], [6.557, 10.724, 2.656], [4.553, 0.396, 6.91], [12.469, 1.339, 6.919], [2.134, 1.261, 13.683], [0.02, 12.016, 7.559], [5.915, 1.661, 12.532], [14.005, 4.057, 13.703], [7.431, 5.468, 3.102], [1.743, 9.891, 8.361], [7.079, 8.074, 11.332], [10.253, 9.271, 3.354], [9.613, 13.396, 1.711], [9.067, 12.665, 12.077], [2.771, 9.352, 12.261], [10.325, 3.194, 12.379], [9.871, 6.861, 14.042], [13.034, 11.134, 11.423], [2.783, 3.108, 9.634], [1.863, 6.959, 5.427], [8.203, 3.328, 1.543], [4.758, 12.116, 14.051], [0.753, 12.776, 1.961], [13.972, 9.696, 4.475], [5.768, 8.279, 5.691], [13.243, 9.494, 0.338], [6.072, 10.408, 10.215], [9.212, 10.17, 13.307], [9.198, 1.231, 9.771], [13.516, 1.001, 10.842], [3.273, 5.357, 12.139], [3.855, 7.14, 8.992], [3.018, 9.063, 2.031], [3.239, 13.031, 10.346], [4.876, 4.254, 6.105]]}}, "structure_relaxed_by_dft": {"cubic_cell_side_angstrom": 14.145, "positions_angstrom": {"Ge": [[12.209, 11.454, 2.98], [11.241, 7.75, 9.99], [12.133, 12.092, 8.899], [0.595, 6.983, 7.579], [3.828, 13.865, 4.347], [2.911, 1.378, 7.677], [3.809, 0.908, 11.406], [11.657, 7.942, 1.427], [12.222, 4.255, 1.76], [1.261, 8.215, 0.266], [1.535, 5.659, 0.242], [4.731, 14.137, 0.287], [5.3, 4.24, 13.38], [1.236, 14.033, 8.879], [2.114, 12.013, 12.997], [9.195, 13.343, 4.202], [0.387, 9.217, 10.632], [11.722, 0.42, 9.17], [10.775, 2.495, 5.056], [8.754, 10.832, 1.498]], "Si": [[1.566, 10.801, 3.348], [11.582, 5.406, 7.507], [6.252, 6.442, 9.637], [9.962, 4.65, 0.967], [8.414, 11.976, 9.868], [4.183, 6.371, 6.391]], "Te": [[13.197, 6.405, 2.87], [2.399, 3.208, 5.804], [12.3, 1.947, 2.996], [7.754, 6.598, 7.591], [3.453, 5.367, 2.015], [9.941, 10.798, 8.212], [8.392, 1.544, 5.009], [11.536, 12.941, 5.181], [6.975, 4.632, 11.221], [12.188, 7.865, 7.234], [5.631, 0.616, 2.645], [3.413, 11.371, 4.985], [13.863, 4.381, 7.836], [10.334, 5.021, 5.347], [13.558, 6.891, 11.067], [5.161, 6.836, 0.256], [11.676, 1.511, 13.098], [7.641, 11.359, 4.977], [1.515, 0.838, 3.868], [7.778, 0.047, 8.827], [10.176, 5.21, 9.562], [6.36, 10.81, 2.576], [4.99, 0.19, 6.654], [12.405, 1.841, 7.026], [2.468, 1.095, 13.667], [0.103, 12.25, 7.333], [6.179, 1.01, 12.493], [13.774, 3.883, 13.823], [7.091, 7.291, 2.256], [1.573, 9.303, 8.332], [6.82, 8.252, 11.275], [10.174, 9.298, 3.189], [9.527, 13.293, 1.625], [9.561, 12.622, 12.075], [2.468, 9.264, 12.251], [9.255, 2.563, 13.989], [10.257, 6.706, 13.724], [12.835, 11.145, 11.227], [3.643, 2.842, 9.689], [2.0, 7.054, 5.308], [7.915, 4.657, 2.468], [4.67, 11.65, 13.736], [0.866, 12.829, 2.018], [13.749, 9.833, 4.531], [5.917, 8.124, 6.083], [13.221, 9.665, 0.263], [6.292, 10.622, 9.887], [9.177, 10.046, 13.231], [9.724, 1.268, 10.586], [13.812, 1.216, 10.521], [3.02, 5.282, 12.244], [3.82, 6.243, 8.904], [2.88, 9.095, 2.115], [3.062, 12.724, 10.32], [4.998, 4.108, 5.521]]}}, "run_times": ["a learned potential's quench at 0.5 K/ps in LAMMPS, 4 melts to a run, 4 runs (400 atoms): 4,126 to 4,350 s each on 4 vCPUs (Intel Xeon).", "a learned potential's quench of 6 small cells in LAMMPS (81 atoms): 146 s on 4 vCPUs (Intel Xeon).", "r²SCAN-D3 relaxation, 6 runs (79 to 81 atoms): 162 to 634 s each on 16 vCPUs (AMD EPYC, Intel Xeon).", "r²SCAN-D3 single point, 6 runs (79 to 81 atoms): 9 to 27 s each on 16 vCPUs (AMD EPYC, Intel Xeon).", "HSE06 single point, 6 runs (79 to 81 atoms): 27 to 53 s each on 16 vCPUs (AMD EPYC, Intel Xeon)."]}